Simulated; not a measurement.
{"reaction": "SiBr3F + HF → SiBr2F2 + HBr", "what": "Protolysis in the gas: the F of HF takes the place of Br on Si, and that leaves with its H.", "about": "One reaction of two uncharged molecules in the gas. The first is a precursor for atomic layer or chemical vapour deposition, a fragment of one or the product of its earlier exchanges, and the other a co-reactant, etchant, by-product or radical that it may meet. Such reactions run where doses overlap, and are only analogues of those on a surface. The reaction was listed by rule, so the same pair may react faster in another way, and its molecules may never have been made. Each is taken as a monomer, though some, such as BH3 and many of Al's, dimerise. Formulas show which atoms are joined, and no multiple bonds.", "method": {"program": "PySCF 2.15.1, in Gaussian basis sets with density fitting. Elements beyond Kr have scalar-relativistic core potentials, and lighter ones no relativity.", "search": "The learned potential OrbMol-v2 searched each molecule's shapes, conformers and spins. It sought the path from random guesses with the bonds half made, and by drawing the free molecules together, and followed each saddle down on both sides. Isomers of one complex are taken to interconvert freely.", "structures": "The lowest few forms of each molecule and the lowest path's saddles were relaxed in ωB97X-D3(BJ), in def2-TZVP with def2-SVP on C and H. So were that path's intermediates, and the reactants' complex and the deepest one where the potential binds them by over 34 kJ/mol, in one whole spin. That functional also gave the harmonic vibrations (by finite differences), the dipoles, the Mayer bond orders and the Hirshfeld charges, whose free atoms are spherical, spin-restricted Hartree–Fock ones.", "energies": "Single points on those structures in def2-TZVPD, with no counterpoise correction. ωB97M-V is the main method, and each molecule has the spin that is lowest in it. Open shells are unrestricted, and so is a singlet saddle, pair's complex or molecule with a partly filled d shell, where ωB97X-D3(BJ) finds that lower. Those states were tested for stability only in that functional, from which the others start. The d⁰ molecules of Cr, Ru and Os were tested too, unless a doubt says otherwise, but are taken as open shells only where all four functionals prefer that by 8 kJ/mol or more, since exact exchange favours it. Other singlet molecules are restricted and untested. r²SCAN has no exact exchange, and usually puts barriers too low. Spin–orbit coupling is left out, but for the levels of free O, OH and halogen atoms, which are from separate first-order PBE0 runs in our DFT code.", "CCSD(T)": "On restricted Hartree–Fock orbitals with a frozen core, in def2-TZVPP, plus MP2's change on going to def2-QZVPP. It isn't extrapolated to a complete basis. Transition metals' outer s and p shells, and the d shells of Ga to Br and In to I, are correlated in these valence bases with no counterpoise correction, which overbinds their saddles and complexes (by up to 26 kJ/mol, or 39%, in a few tests in MP2).", "thermal_terms": "Ideal gases at 1 bar, of rigid rotors with unscaled harmonic vibrations, each in one conformer. The entropy of modes under about 100 cm⁻¹ is damped by Grimme's formula. All the methods share these terms.", "rates": "Transition-state theory from the free reactants over each saddle, with Eckart's tunnelling. That is in series with their meeting, as hard spheres 5 Å across, and with the products' parting, by detailed balance with such a meeting (or for a single product, with its falling apart at kT/h). They're forward rates, in the limit of high pressure, with any complex in a steady state. An error of 10 kJ/mol changes one eightfold at 300 °C. The shared entropies' error can be tenfold too, and isn't in the spread."}, "known_errors": ["Against measurements on small molecules, ωB97M-V missed three of our five marks. Its reaction enthalpies are off by 7 kJ/mol on average (8%) in 27 cases with no transition metal, which passed, and by 20 (24%) in 14 with one, which missed. Its 16 rates of abstraction are off threefold on average, which passed. Its 12 other rates are off twentyfold, and their changes between like cases by 106%, which missed. The worst are its only two of transition metals: Ti(NMe2)4 with NH3 is ten million times too slow, for no known reason, and Fe(CO)4 with H2, which changes spin, 20,000 times too fast. Its 20 activation energies are off by 7 kJ/mol (42%), which missed. In that order CCSD(T), which lacks that Ti case, is off by 6%, 16%, elevenfold, eightfold and 21%. Four more cases have no calculated rate. Nearly all the rates are of silanes and germanes, and none is of Mo, W, Ru, Rh or Ir, nor of an exchange between centres, a silylation, an addition to an oxo or a transfer of O.", "In 47 random cases with a rate, most of them small, a separate search from other random starts gave one over ten times higher in 1 (2%), by 300,000 times, and over ten times lower in 2.", "DFT refines only the potential's lowest saddle for a stage, unless that fails. "], "molecules": {"SiBr3F": {"spin": "singlet", "reacting_bonds": ["Si–Br 2.17 Å, order 1.26"], "charges_e": ["Si +0.35"], "dipole_D": 0.64, "symmetry_number": 3}, "HF": {"spin": "singlet", "reacting_bonds": ["H–F 0.93 Å, order 0.97"], "dipole_D": 1.9, "symmetry_number": 1}, "SiBr2F2": {"spin": "singlet", "reacting_bonds": ["Si–F 1.58 Å, order 1.19"], "charges_e": ["Si +0.45"], "dipole_D": 0.81, "symmetry_number": 2}, "HBr": {"spin": "singlet", "reacting_bonds": ["H–Br 1.42 Å, order 0.99"], "dipole_D": 0.95, "symmetry_number": 1}}, "reaction_enthalpy_at_298_K_kJ_mol": {"ωB97M-V": -61.0, "PW6B95-D3(BJ)": -57.6, "PBE0-D3(BJ)": -50.9, "r²SCAN-D4": -63.5, "CCSD(T)": -61.7, "range": "12.6 kJ/mol, 21% of their mean size", "signs": "agree"}, "of_which_zero_point_kJ_mol": -3.7, "reaction_entropy_at_298_K_J_mol_K": 6.4, "ωB97M-V_reaction_free_energy_at_1_bar_kJ_mol": {"100 °C": -63.5, "200 °C": -64.3, "300 °C": -65.1, "400 °C": -65.9}, "paths": [{"whole_spin": "singlet", "tries": 192, "path": "The lowest found. A lower one may exist.", "stages": [{"saddle_between": "the reactants' complex and the products' complex, by descents in DFT", "imaginary_mode_cm-1": "245i", "enthalpy_over_the_free_reactants_at_298_K_kJ_mol": {"ωB97M-V": 104.6, "PW6B95-D3(BJ)": 104.5, "PBE0-D3(BJ)": 102.3, "r²SCAN-D4": 93.3, "CCSD(T)": 116.8, "range": "23.5 kJ/mol, 23% of their mean size", "signs": "agree"}, "of_which_zero_point_kJ_mol": 1.1, "entropy_at_298_K_J_mol_K": -141.2, "parting": ["Si–Br 2.49 Å, order 0.77", "H–F 1.05 Å, order 0.62"], "forming": ["Si–F 1.88 Å, order 0.60", "H–Br 1.83 Å, order 0.35"], "charge_on_the_first_reactants_atoms_e": -0.11, "structure_Å": "F 0.00 0.00 0.00; Si -0.10 -0.72 1.43; Br -2.01 0.12 2.09; Br 0.03 -2.80 0.78; Br 0.57 -1.28 3.76; F 1.49 0.22 1.77; H 1.58 -0.14 2.75"}]}], "rates": {"°C": [100, 200, 300, 400], "log10_rate_constant_cm3_per_molecule_and_s": {"ωB97M-V": [-28.5, -25.2, -23.1, -21.6], "PW6B95-D3(BJ)": [-28.4, -25.2, -23.1, -21.6], "PBE0-D3(BJ)": [-28.1, -25.0, -22.9, -21.4], "r²SCAN-D4": [-26.9, -24.0, -22.1, -20.7], "CCSD(T)": [-30.2, -26.6, -24.2, -22.6], "range": [3.3, 2.6, 2.1, 1.9]}, "ωB97M-V_log10_chance_per_collision": [-19.2, -16.0, -13.9, -12.5], "ωB97M-V_limited_at_300_°C_by": "a saddle", "ωB97M-V_tunnelling_factor_at_the_highest_saddle": [1.0, 1.0, 1.0, 1.0]}, "run_times": ["search over shapes, conformers and spins, with the learned potential OrbMol-v2, 4 runs (2 to 5 atoms): 12 to 15 s each on 4 vCPUs (AMD EPYC, Intel Xeon).", "ωB97X-D3(BJ) relaxations and vibrations, and single points in four functionals, in PySCF, 2 runs (5 atoms): 146 to 249 s each on 8 vCPUs (AMD EPYC).", "ωB97X-D3(BJ) relaxations and vibrations, and single points in four functionals, in PySCF, 2 runs (2 atoms): 10 s each on 4 vCPUs (AMD EPYC).", "search for a reaction's path, with the learned potential OrbMol-v2, 2 runs (7 atoms): 127 to 241 s each on 16 vCPUs (AMD EPYC).", "ωB97X-D3(BJ) saddle search and vibrations, and single points in four functionals, in PySCF (7 atoms): 1,599 s on 8 vCPUs (AMD EPYC).", "CCSD(T) in a triple-zeta basis, and MP2 in that and a quadruple-zeta one, in PySCF, 2 runs (5 to 7 atoms): 410 to 1,012 s each on 16 vCPUs (AMD EPYC).", "CCSD(T) in a triple-zeta basis, and MP2 in that and a quadruple-zeta one, in PySCF, 2 runs (2 atoms): 4 to 6 s each on 4 vCPUs (AMD EPYC).", "CCSD(T) in a triple-zeta basis, and MP2 in that and a quadruple-zeta one, in PySCF (5 atoms): 426 s on 8 vCPUs (AMD EPYC)."]}